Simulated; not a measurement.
{"formula": "Ca2HfS4", "space_group": "Cmmm", "property": "lattice thermal conductivity", "of": {"temperature_K": 600}, "method": {"name": "the phonons' Boltzmann equation with three-phonon, four-phonon and isotope scattering, and wave-like tunnelling between branches, on forces from r²SCAN", "program": "The DFT code, phono3py 4.13 and FourPhonon 1.3, with our own scripts for the force constants", "known_error": "In our test of r²SCAN near 300 K on 44 crystals that are bonded in three dimensions, it lay typically 13% above single crystals' measured values and 50% above polycrystals', and one in ten was off by a factor of 2."}, "notes": ["The crystal is taken as perfectly ordered, and any mixing of its elements on one kind of site, as in a solid solution, would usually lower the conductivity, and greatly if their masses differ widely.", "The conductivity is a mean over directions, for the perfect lattice as it is at 0 K, whether or not that survives to this temperature.", "The force constants were fitted to the forces in 148 randomly displaced supercells, with Born charges found by perturbation theory with r²SCAN.", "The strongest bonds set the cubic forces' share, which says little of a loosely held atom.", "The carriers' medians are weighted by the heat that each mode carries, and that of the free path needn't be the product of the other two. These medians follow whichever modes still carry the heat, so more scattering can raise them.", "The carriers' speed along a direction is only its part that way, and the figures that name no direction are of the mean.", "Branches are counted from the lowest at each wavevector.", "The phonons' mesh has 1,530 wavevectors, and a listed mode's share of the heat is that of all its equivalent wavevectors together. The modes nearest Γ also stand for the longer waves that the mesh misses, so their shares, and those of the lowest frequencies, depend on the mesh.", "Tunnelling between branches is in the conductivity, and is left out of the shares of the heat and of the medians.", "An element's sites are numbered in the order in which the structure lists them.", "Wavevectors q are in the reciprocal axes of the conventional cell. After ≡ comes the shortest equivalent one.", "The values leave out spin–orbit coupling.", "The remaining notes are on the crystal's structure and ground state.", "The gap in r²SCAN is typically 20 to 30% too narrow, by our tests."], "values": {"conductivity_W_per_m_K": 2.8, "conductivity_by_axis_W_per_m_K": {"a": 2.2, "b": 2.0, "c": 4.2}, "isotopically_pure_conductivity_W_per_m_K": 2.8, "conductivity_in_100_nm_grains_W_per_m_K": 2.2, "conductivity_by_axis_within_one_100_nm_grain_W_per_m_K": {"a": 1.7, "b": 1.6, "c": 3.4}, "frequency_below_which_heat_is_carried_in_100_nm_grains_cm-1": {"50%": 82, "90%": 191}, "percent_of_heat_by_the_lowest_three_branches_in_100_nm_grains": 56, "lattice_thermal_diffusivity_mm2_per_s": 1.7, "isochoric_heat_capacity_MJ_per_m3_K": 1.63, "heat_carriers": {"median_free_path_nm": 10, "median_speed_km_per_s": 2.7, "median_lifetime_ps": 4.5, "percent_of_heat_capacity_that_carries_half_the_heat": 2.8}, "heat_carriers_along_the_best_direction": {"median_speed_km_per_s": 2.3, "median_lifetime_ps": 4.1, "percent_of_heat_capacity_that_carries_half_the_heat": 2.0}, "heat_carriers_along_the_worst_direction": {"median_speed_km_per_s": 1.9, "median_lifetime_ps": 5.6, "percent_of_heat_capacity_that_carries_half_the_heat": 0.8}, "frequency_below_which_heat_is_carried_cm-1": {"50%": 64, "90%": 179}, "percent_of_heat_by_frequency_cm-1": {"0 to 25": 14, "25 to 50": 24, "50 to 75": 17, "75 to 100": 12, "100 to 125": 9, "125 to 150": 7, "150 to 175": 5, "175 to 200": 4, "200 to 225": 2, "over 225": 4}, "percent_of_heat_by_branch": {"1": 21, "2": 21, "3": 23, "4": 6, "5": 9, "6": 6, "7 to 21": 14}, "modes_that_carry_the_most_heat": [{"branch": 1, "at": "q = (0, 0, 1/17)", "equivalent_wavevectors": 2, "frequency_cm-1": 14, "speed_km_per_s": 2.8, "lifetime_ps": 140, "percent_of_heat": 2.5}, {"branch": 1, "at": "q = (1/9, 0, 0)", "equivalent_wavevectors": 2, "frequency_cm-1": 13, "speed_km_per_s": 2.8, "lifetime_ps": 140, "percent_of_heat": 2.0}, {"branch": 1, "at": "q = (1/9, 0, 1/17)", "equivalent_wavevectors": 4, "frequency_cm-1": 19, "speed_km_per_s": 2.7, "lifetime_ps": 72, "percent_of_heat": 1.9}, {"branch": 3, "at": "q = (0, 0, 1/17)", "equivalent_wavevectors": 2, "frequency_cm-1": 29, "speed_km_per_s": 5.5, "lifetime_ps": 26, "percent_of_heat": 1.8}, {"branch": 2, "at": "q = (0, 1/5, 0)", "equivalent_wavevectors": 2, "frequency_cm-1": 17, "speed_km_per_s": 2.7, "lifetime_ps": 90, "percent_of_heat": 1.8}, {"branch": 3, "at": "q = (0, 1/5, 1/17)", "equivalent_wavevectors": 4, "frequency_cm-1": 39, "speed_km_per_s": 4.7, "lifetime_ps": 18, "percent_of_heat": 1.7}, {"branch": 1, "at": "q = (0, 1/5, 0)", "equivalent_wavevectors": 2, "frequency_cm-1": 17, "speed_km_per_s": 2.7, "lifetime_ps": 85, "percent_of_heat": 1.6}, {"branch": 3, "at": "q = (1/9, 1/5, 1/17)", "equivalent_wavevectors": 8, "frequency_cm-1": 44, "speed_km_per_s": 4.3, "lifetime_ps": 12, "percent_of_heat": 1.5}], "heat_capacity_weighted_anharmonic_linewidth_percent_of_frequency": 4.0, "cubic_forces_at_classical_thermal_displacements_percent_of_harmonic": 27, "four_phonon_percent_of_heat_carrying_phonons_scattering": 10, "tunnelling_percent_of_conductivity": 9}, "structure": {"cell": {"a": 8.13, "b": 11.184, "c": 3.828}, "sites": [["Ca", "4e", 0.25, 0.25, 0], ["Hf", "2c", 0.5, 0, 0.5], ["S", "4g", 0.286, 0, 0], ["S", "4j", 0, 0.2713, 0.5]], "relaxed_in": "r²SCAN", "starting_structure": "a guess, made by putting other elements into another crystal's structure, and relaxing or resizing it with learned potentials"}, "ground_state": {"method": "r²SCAN", "program": "dft", "energy_above_hull_meV_per_atom": 4, "magnetic_order": "none"}, "notes_on_the_results": {"notes": ["The conductivity would be 11% higher without four-phonon scattering, and unchanged in the relaxation-time approximation.", "Our own correction for the longest sound waves, which phono3py's mesh samples poorly, gives 8% of the conductivity.", "The grains' walls are taken to scatter every phonon. The conductivity in grains includes 0.25 W/(m K) of tunnelling, which was calculated again with the walls' scattering added to the modes' widths. The values by axis within one grain include tunnelling.", "Tunnelling isn't calculated again for the mean values without four-phonon scattering and with one isotope of each element, but is held at 0.25 W/(m K).", "By the fitted force constants, the lowest optical mode at Γ is 82 cm⁻¹, moving the atoms mostly along c, with 51% of its kinetic energy on Hf, 29% on Ca and 20% on S (17% on S2); and the lowest mode of the waves that double the cell, at the zone-boundary point q = (1, 0, 0) ≡ (0, 1, 0), is 29 cm⁻¹, with 63% of its kinetic energy on Ca and 37% on S (26% on S2 and 11% on S1). Under 40 cm⁻¹ the fit can be off by tens of cm⁻¹, and can hide a weak instability. A mode can be low because its atoms are heavy, so these shares needn't show which atom is held most loosely.", "A separate calculation of its harmonic spectrum, by frozen waves, found no imaginary mode at its own wavevectors."]}, "run_times": {"this_property": ["Drawing of randomly displaced supercells: 1 s on 4 vCPUs (AMD EPYC).", "r²SCAN single point, 44 runs: from 9 s (35 atoms, 10 k-points) to 29 s (35 atoms, 32 k-points) on 16 vCPUs (AMD EPYC), summing to 8.7 min.", "r²SCAN single point, 108 runs: from 5 s (21 atoms, 2×2×2 k-mesh) to 29 s (35 atoms, 2×2×2 k-mesh) on 4 vCPUs (AMD EPYC), summing to 30 min.", "r²SCAN DFPT permittivity and Born charges with their ground state (7 atoms, 105 k-points, further k-points of its own for the field's response): 18 s on 16 vCPUs (AMD EPYC).", "phono3py and FourPhonon, phonon Boltzmann transport with three-phonon scattering and randomly sampled four-phonon processes, after a fit of force constants to given forces (7 atoms, 1,530 three-phonon q-points): 3.2 min on 16 vCPUs (Intel Xeon).", "Together these used 5.3 vCPU-hours."]}}